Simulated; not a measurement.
{"material": "P6₃/mmc Dy(10-10) on Amm2 KNbO₃(100)", "family": "metals on semiconductors and insulators", "design": {"substrate": "KNbO3", "film": "Dy", "fit": 1}, "method": "One abrupt interface between two stoichiometric slabs in vacuum, at 0 K, with the film strained to the substrate. Each crystal was relaxed beforehand in r²SCAN+rVV10 in VASP. The learned potential PET-MAD ranked its faces and endings, and with D3 chose the arrangement, and but for a ferromagnet set the film's thinning and inner displacements and each slab's far face, which DFT holds as they are. r²SCAN+rVV10 in our DFT code (PAW, 480 eV, dipole correction) relaxed up to 6 Å on each side of the interface, and the same atoms of each slab alone, for up to three pairs of endings. The values are those of the pair with the highest work of separation less what its two cuts cost in the potential. Band edges are those of the unstrained bulk crystals in HSE06, plus any spin–orbit shift from r²SCAN in VASP, lined up by the atoms' potentials in each slab's middle, and followed to the interface along any field there.", "check_against_measurements": {"summary": "The barriers were compared with published measurements on 249 pairs, whatever face was measured and with a pair's two barriers related by its measured gap, and were 0.45 eV off for electrons and 0.53 for holes (root mean square), with the largest misses on wide gaps. Their differences between two substrates under one metal beat predicting none, though for electrons only narrowly without the gaps of over 5 eV, but those between two metals on one substrate didn't: they were 0.44 eV off against 0.38, though 70% of those measured at 0.2 eV or more had the right sign. The works were compared with those of 62 pairs, mostly from liquid drops on ceramics or glass and then raised by 28% (the median by which the solid metals' calculated surface energies exceed their liquids' measured surface tensions), and were 0.76 J/m² too high on average, most of all on nitrides, SiC and diamond, and their differences were worse than predicting none (1.04 against 0.54 J/m²). The dipole is unchecked. Where two metals' barriers were calculated to differ by 0.65 eV or more, the measured difference was typically a third of that, so a ranking of metals is the calculation's, and may not hold in real contacts. The 25 electron barriers that were calculated at 0.6 eV or less, with 1.5 eV or more for holes, were 0.5 eV too low on average. About a fifth of the library was added after this comparison: most of its magnets, ordered alloys and semimetals, every crystal of over 24 atoms, and those with Pr, Nd or a noble gas. Eleven electron barriers with those metals, seven of them Cr's, were then 0.77 eV off, or 0.43 without Cr on BN, which was 2.2 eV too low. Three more were stopped unfinished.", "properties": {"electron barrier": {"bar": "missed, with an error in a change of substrate of 0.63 eV, against a bar of 0.40 and 1.31 for predicting no change", "least_change_taken_as_resolved": "0.65 eV"}, "hole barrier": {"bar": "missed, with an error in a change of substrate of 0.80 eV, against a bar of 0.40 and 1.71 for predicting no change", "least_change_taken_as_resolved": "0.8 eV"}}, "failed": {"a barrier's change between two metals on one substrate": "an error of 0.44 eV, against a bar of 0.40 and 0.38 for predicting no change", "work of separation": "an error in a change of 1.04 J/m², against a bar of 0.45 and 0.54 for predicting no change"}}, "warnings": ["KNbO₃'s bare levels, and so the dipole, are those of its partly filled plane, and may be far from a real surface's.", "The 4f electrons of Dy are held in the core, as for a trivalent atom.", "Nothing tests whether the two crystals would react, or whether this interface could be grown. Other faces, endings or oxygen contents can give very different values."], "caution": "Some of these results are doubtful; see the notes after them.", "substrate": {"formula": "KNbO3", "space_group": "Amm2", "lattice_lengths_A": [3.965, 5.683, 5.701], "face": "(100)", "cells_in_the_ending": 2, "outer_planes_before_relaxing": "KO, Nb₂O₄ at 2.0 Å", "hse06_gap_eV": 3.29, "spin_orbit_coupling_included": true, "bare_ionisation_energy_eV": 5.46, "bare_electron_affinity_eV": 2.17}, "film": {"formula": "Dy", "space_group": "P6_3/mmc", "lattice_lengths_A": [3.62, 3.62, 5.563], "face": "(10-10)", "cells_in_the_ending": 1, "outer_planes_before_relaxing": "Dy, Dy at 1.0 Å", "bare_work_function_eV": 3.4}, "fit": "3 cells of Dy(10-10) on 4 of KNbO₃(100), with [0001] along [001], in 64.8 Å² and 124 atoms; the film is strained by +4.7% and +2.5% in the plane and −2.4% along its normal", "values": {"electron_barrier_eV": 0.01, "hole_barrier_eV": 3.28, "work_of_separation_J_per_m2": 2.2, "shortest_distance_across_A": 2.12, "interface_dipole_eV": 1.22}, "standard_errors": {"electron_barrier_eV": 0.2, "hole_barrier_eV": 0.2}, "definitions": {"electron_barrier_eV": "The substrate's conduction edge less the Fermi level.", "hole_barrier_eV": "The Fermi level less the substrate's valence edge.", "work_of_separation_J_per_m2": "The energy to part the interface into two relaxed slabs, with the film still strained.", "shortest_distance_across_A": "The shortest distance between an atom of the substrate and one of the film.", "interface_dipole_eV": "How far joining raises the film's levels against the substrate's, from where a common vacuum level puts them.", "standard_errors": "Rough allowances for tied endings, a field in a slab or charge in r²SCAN's bands. They aren't statistical, and leave out the method's own error."}, "search": ["the learned potential PET-MAD, with D3's dispersion, relaxed 32 placings, and has a work of separation of 2.11 J/m² for this one", "KNbO₃(100) is made neutral by a partly filled outer plane, and ends, before relaxing and in 2 cells of its face, in KO, Nb₂O₄ at 2.0 Å", "Dy ends, before relaxing and in one cell of its face, in Dy, Dy at 1.0 Å", "the potential has no spin, and was given Y in place of Dy"], "other_endings": [], "bonding": "shortest distance across 2.12 Å (Dy–O, the film's atom first); contacts within 1.17 times their covalent radii and 0.7 Å of both atoms' shortest: Dy–O 18.5 per nm² at 2.12–2.42 Å, Dy–K 4.6 per nm² at 3.42–3.82 Å", "structure": {"cell_A": [[-4.038, -4.025, 0.0], [8.024, -8.05, 0.0], [0.0, 0.0, 44.8]], "symbols": "K O Nb O O Nb O O K O K O Nb O O Nb O O K O K O Nb O O Nb O O K O K O Nb O O Nb O O K O K O Nb O O Nb O O O K K O Nb O O Nb O O K O K O Nb O O Nb O O K O K O Nb O O Nb O O K O K O Nb O O Nb O O K O K O Nb O O Nb O O O K Dy Dy Dy Dy Dy Dy Dy Dy Dy Dy Dy Dy Dy Dy Dy Dy Dy Dy Dy Dy Dy Dy Dy Dy", "substrate_atoms": 100, "positions_from_the_learned_potential_A": [[0.05, -3.96, 6.7], [2.09, -5.95, 6.79], [2.01, -2.01, 8.96], [2.06, -3.88, 8.69], [0.15, -1.96, 8.69], [1.96, -6.07, 8.55], [-1.92, -4.0, 8.67], [0.01, -5.93, 8.67], [-0.0, -4.02, 10.78], [-1.96, -5.97, 10.8], [-0.02, -8.05, 10.75], [2.06, -5.97, 10.86], [1.94, -2.08, 12.8], [2.05, -3.96, 12.8], [0.06, -1.97, 12.8], [1.93, -6.1, 12.8], [-1.98, -3.96, 12.8], [0.05, -5.99, 12.8], [-0.03, -4.04, 14.78], [-1.97, -5.98, 14.78], [4.0, -4.04, 14.78], [2.05, -5.98, 14.78], [1.94, -2.08, 16.77], [2.05, -3.96, 16.77], [0.06, -1.97, 16.77], [1.93, -6.1, 16.77], [-1.98, -3.96, 16.77], [0.05, -5.99, 16.77], [-0.03, -4.04, 18.75], [-1.97, -5.98, 18.75], [4.0, -4.04, 18.75], [2.05, -5.98, 18.75], [1.94, -2.08, 20.73], [2.05, -3.96, 20.73], [0.06, -1.97, 20.73], [1.93, -6.1, 20.73], [-1.98, -3.96, 20.73], [0.05, -5.99, 20.73], [-0.03, -4.02, 22.65], [2.01, -2.03, 22.82], [-0.01, -8.04, 22.7], [2.06, -5.97, 22.79], [2.0, -2.02, 24.75], [1.95, -4.03, 24.99], [0.0, -2.1, 24.95], [2.02, -6.0, 24.68], [-1.98, -4.01, 24.8], [0.03, -5.98, 24.82], [-1.75, -5.76, 26.79], [0.08, -7.93, 26.66], [4.06, -7.99, 6.7], [-1.93, -1.93, 6.79], [6.02, -6.04, 8.96], [6.08, -7.9, 8.69], [4.16, -5.98, 8.69], [5.97, -10.1, 8.55], [2.09, -8.03, 8.67], [4.02, -9.96, 8.67], [4.01, -8.04, 10.78], [2.05, -10.0, 10.8], [-4.03, -4.02, 10.75], [-1.95, -1.95, 10.86], [5.95, -6.1, 12.8], [6.06, -7.99, 12.8], [4.07, -5.99, 12.8], [-2.09, -2.08, 12.8], [2.03, -7.99, 12.8], [4.06, -10.02, 12.8], [3.99, -8.06, 14.78], [2.04, -10.0, 14.78], [-0.01, -0.01, 14.78], [-1.96, -1.95, 14.78], [5.95, -6.1, 16.77], [6.06, -7.99, 16.77], [4.07, -5.99, 16.77], [-2.09, -2.08, 16.77], [2.03, -7.99, 16.77], [4.06, -10.02, 16.77], [3.99, -8.06, 18.75], [2.04, -10.0, 18.75], [-0.01, -0.01, 18.75], [-1.96, -1.95, 18.75], [5.95, -6.1, 20.73], [6.06, -7.99, 20.73], [4.07, -5.99, 20.73], [-2.09, -2.08, 20.73], [2.03, -7.99, 20.73], [4.06, -10.02, 20.73], [4.0, -8.06, 22.65], [6.0, -6.03, 22.81], [3.99, -12.07, 22.71], [-1.96, -1.95, 22.8], [6.01, -6.04, 24.75], [5.93, -8.04, 24.95], [4.0, -6.09, 24.97], [6.01, -10.05, 24.72], [2.04, -8.0, 24.82], [4.01, -10.01, 24.79], [2.25, -9.78, 26.78], [3.99, -12.06, 26.55], [1.93, -3.38, 38.1], [1.24, -6.73, 37.13], [3.26, -4.72, 35.13], [-0.09, -5.39, 34.15], [1.9, -3.48, 32.09], [-1.13, -4.03, 31.12], [2.46, -5.59, 29.09], [-0.14, -4.15, 26.24], [4.6, -6.06, 38.1], [3.92, -9.41, 37.13], [5.94, -7.4, 35.13], [2.58, -8.07, 34.15], [4.51, -6.08, 32.1], [0.84, -7.13, 31.08], [5.96, -6.26, 28.82], [3.87, -8.16, 26.23], [7.28, -8.74, 38.1], [-1.43, -4.05, 37.13], [0.59, -2.03, 35.13], [5.26, -10.76, 34.15], [7.44, -8.58, 31.69], [3.95, -9.09, 31.11], [1.77, -2.06, 28.83], [5.96, -10.09, 28.78]], "relaxed_positions_A": [[0.05, -3.96, 6.7], [2.09, -5.95, 6.79], [2.01, -2.01, 8.96], [2.06, -3.88, 8.69], [0.15, -1.96, 8.69], [1.96, -6.07, 8.55], [-1.92, -4.0, 8.67], [0.01, -5.93, 8.67], [-0.0, -4.02, 10.78], [-1.96, -5.97, 10.8], [-0.02, -8.05, 10.75], [2.06, -5.97, 10.86], [1.94, -2.08, 12.8], [2.05, -3.96, 12.8], [0.06, -1.97, 12.8], [1.93, -6.1, 12.8], [-1.98, -3.96, 12.8], [0.05, -5.99, 12.8], [-0.03, -4.04, 14.78], [-1.97, -5.98, 14.78], [4.0, -4.04, 14.78], [2.05, -5.98, 14.78], [1.94, -2.08, 16.77], [2.05, -3.96, 16.77], [0.06, -1.97, 16.77], [1.93, -6.1, 16.77], [-1.98, -3.96, 16.77], [0.05, -5.99, 16.77], [-0.03, -4.04, 18.75], [-1.97, -5.98, 18.75], [4.0, -4.04, 18.75], [2.05, -5.98, 18.75], [1.94, -2.08, 20.73], [2.05, -3.96, 20.73], [0.06, -1.97, 20.73], [1.93, -6.1, 20.73], [-1.98, -3.96, 20.73], [0.05, -5.99, 20.73], [-0.03, -4.04, 22.63], [1.99, -2.03, 22.79], [-0.03, -8.05, 22.7], [2.08, -5.96, 22.78], [1.97, -2.05, 24.74], [1.9, -4.04, 24.95], [-0.03, -2.13, 24.93], [1.98, -6.04, 24.69], [-2.01, -4.02, 24.78], [-0.01, -5.99, 24.8], [-1.82, -5.8, 26.78], [0.04, -7.98, 26.66], [4.06, -7.99, 6.7], [-1.93, -1.93, 6.79], [6.02, -6.04, 8.96], [6.08, -7.9, 8.69], [4.16, -5.98, 8.69], [5.97, -10.1, 8.55], [2.09, -8.03, 8.67], [4.02, -9.96, 8.67], [4.01, -8.04, 10.78], [2.05, -10.0, 10.8], [-4.03, -4.02, 10.75], [-1.95, -1.95, 10.86], [5.95, -6.1, 12.8], [6.06, -7.99, 12.8], [4.07, -5.99, 12.8], [-2.09, -2.08, 12.8], [2.03, -7.99, 12.8], [4.06, -10.02, 12.8], [3.99, -8.06, 14.78], [2.04, -10.0, 14.78], [-0.01, -0.01, 14.78], [-1.96, -1.95, 14.78], [5.95, -6.1, 16.77], [6.06, -7.99, 16.77], [4.07, -5.99, 16.77], [-2.09, -2.08, 16.77], [2.03, -7.99, 16.77], [4.06, -10.02, 16.77], [3.99, -8.06, 18.75], [2.04, -10.0, 18.75], [-0.01, -0.01, 18.75], [-1.96, -1.95, 18.75], [5.95, -6.1, 20.73], [6.06, -7.99, 20.73], [4.07, -5.99, 20.73], [-2.09, -2.08, 20.73], [2.03, -7.99, 20.73], [4.06, -10.02, 20.73], [3.99, -8.06, 22.63], [6.0, -6.05, 22.79], [3.98, -12.08, 22.69], [-1.94, -1.93, 22.78], [5.97, -6.07, 24.74], [5.88, -8.06, 24.93], [3.99, -6.12, 24.94], [5.97, -10.09, 24.69], [2.02, -8.03, 24.79], [3.99, -10.04, 24.79], [2.21, -9.85, 26.78], [3.95, -12.1, 26.58], [2.11, -3.23, 37.93], [1.42, -6.58, 36.96], [3.44, -4.57, 34.96], [0.08, -5.24, 33.98], [2.05, -3.35, 32.05], [-0.74, -4.08, 30.91], [2.4, -5.62, 29.13], [-0.15, -4.15, 26.23], [4.78, -5.91, 37.93], [4.1, -9.26, 36.96], [6.12, -7.25, 34.96], [2.76, -7.92, 33.98], [4.66, -5.97, 32.05], [0.95, -7.05, 31.26], [5.96, -6.27, 28.82], [3.86, -8.17, 26.23], [7.46, -8.59, 37.93], [-1.25, -3.9, 36.96], [0.77, -1.88, 34.96], [5.43, -10.61, 33.98], [7.62, -8.43, 31.49], [3.92, -8.74, 30.9], [1.76, -2.06, 28.82], [5.86, -10.19, 28.93]], "largest_force_eV_per_A": 0.041}, "notes_on_the_results": {"known_limit": "The crystals have begun to react or mix, which the values include, where atoms have lost at least half of their shortest bonds to their own crystal and are bonded to the other: 2 Dy of Dy (from Dy to O). Against measurements of liquid metals on crystals with a gap, this method's works of separation did worse than predicting no change. They are those of ideal, clean faces, and can be many times the measured ones, above all on diamond, SiC and nitrides. Where our DFT code holds a lanthanide's 4f shell in the core, it uses pslibrary's PAW files with an added f projector. That projector was set by agreement with VASP, so a repeat in VASP isn't wholly independent.", "warnings": ["The Fermi level has reached r²SCAN's own conduction band, whose carriers hold it back, so the barriers are less sure. The edges are read just behind the relaxed atoms.", "The interface has rearranged, moving an atom of Dy in Dy by 1.9 Å. The work includes that, and another search could end elsewhere."]}, "run_times": ["structure search with the learned potential PET-MAD and D3 (124 atoms): 262 s on 16 vCPUs (Intel Xeon).", "r²SCAN+rVV10 potentials and edges of a bulk crystal in our DFT code (5 atoms): 8 s on 16 vCPUs (Intel Xeon).", "HSE06 band edges of a bulk crystal in our DFT code (5 atoms): 6 s on 16 vCPUs (AMD EPYC).", "r²SCAN+rVV10 relaxation of a slab in our DFT code, 3 runs (24 to 124 atoms): 74 to 436 s each on 16 vCPUs (AMD EPYC, Intel Xeon).", "r²SCAN+rVV10 single point of a slab in our DFT code, 3 runs (24 to 124 atoms): 20 to 323 s each on 16 vCPUs (AMD EPYC)."]}